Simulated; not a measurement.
{"material": "amorphous Ge₃₉Si₈Te₃₁.₃Se₂₁.₇", "family": "chalcogenide glasses", "design": {"Ge": 39, "As": 0, "Sb": 0, "Si": 8, "Ga": 0, "chalcogens": {"Te": 59, "Se": 41}}, "nominal_atomic_percent": {"Ge": 39, "Si": 8, "Te": 31.27, "Se": 21.73}, "method": "One small cell of this glass, which a learned potential quenched from the melt. r²SCAN-D3 in the DFT code relaxed the atoms without spin, in a cell whose volume the potential had set, and HSE06 was run on the result. A gap lies between a cell's highest filled and lowest empty levels at Γ. The gap without tail states leaves about four orbitals per hundred atoms out of each band. The formation energy is from the elements' crystals, with no correction. The quench is many orders of magnitude faster than any real melt's, and the glass has no hydrogen or pores, so a deposited film may be denser or lighter. This composition may crystallise or unmix when it is really melted. In tests r²SCAN-D3 lowered the potential's resting cells by 20 to 75 meV/atom, so the potential's structures are approximate.", "check_against_measurements": "None of these values has been checked against measurements.", "atoms_in_the_cell": {"Ge": 32, "Se": 18, "Si": 7, "Te": 25}, "shows_crystalline_order": false, "formation_energy_ev_per_atom": -0.053, "r2scan_gap_ev": 0.519, "r2scan_gap_without_tail_states_ev": 1.283, "hse06_gap_ev": 0.727, "hse06_gap_without_tail_states_ev": 1.605, "relaxation": {"converged": true, "steps": 27, "energy_change_ev": -2.645, "largest_force_left_ev_per_angstrom": 0.059}, "structure_from_the_learned_potential": {"cubic_cell_side_angstrom": 13.57, "positions_angstrom": {"Ge": [[5.698, 5.325, 13.026], [5.729, 2.553, 9.819], [0.12, 7.442, 1.934], [5.752, 5.064, 9.558], [4.794, 0.788, 8.329], [7.552, 1.449, 2.208], [9.042, 0.475, 3.949], [12.769, 2.247, 5.9], [8.599, 0.419, 6.471], [10.462, 10.283, 6.608], [1.224, 4.248, 0.044], [12.227, 12.017, 6.762], [5.217, 6.401, 7.507], [7.138, 4.445, 4.321], [11.186, 3.353, 4.207], [3.728, 7.465, 1.207], [1.815, 4.746, 4.856], [11.583, 8.69, 2.35], [4.745, 11.971, 9.133], [11.384, 8.74, 4.833], [1.564, 1.823, 13.022], [2.68, 3.9, 8.255], [9.48, 7.573, 1.42], [3.935, 8.186, 11.384], [11.556, 11.185, 2.249], [4.735, 13.008, 12.334], [1.722, 10.5, 3.975], [0.838, 0.356, 1.494], [1.535, 7.093, 3.969], [5.692, 12.625, 4.69], [4.894, 10.195, 7.303], [1.266, 0.811, 5.472]], "Se": [[0.426, 5.247, 11.526], [3.951, 5.654, 11.15], [5.657, 7.875, 13.369], [10.311, 12.018, 10.511], [9.253, 11.652, 3.151], [2.516, 1.452, 7.952], [12.253, 9.382, 11.843], [8.892, 9.967, 13.466], [7.846, 8.217, 3.128], [7.968, 0.171, 0.181], [11.715, 12.542, 0.275], [11.177, 4.241, 9.318], [5.939, 10.896, 1.77], [10.661, 8.837, 8.524], [2.449, 12.011, 1.553], [6.009, 1.022, 6.258], [7.106, 7.64, 6.652], [10.994, 1.337, 2.858]], "Si": [[12.408, 3.654, 11.182], [11.734, 10.347, 9.833], [8.012, 11.707, 1.181], [10.765, 10.978, 12.497], [8.098, 6.678, 4.796], [4.619, 12.666, 1.169], [9.336, 3.866, 10.651]], "Te": [[9.001, 3.281, 5.889], [2.845, 11.83, 10.952], [11.378, 0.775, 7.64], [4.272, 4.463, 5.917], [13.111, 12.351, 4.198], [8.013, 4.02, 1.837], [3.257, 11.848, 5.8], [1.661, 8.291, 13.48], [13.528, 1.405, 11.002], [3.315, 8.152, 8.044], [3.896, 8.27, 3.694], [7.913, 5.957, 10.761], [8.175, 1.711, 10.056], [8.063, 11.275, 6.765], [4.359, 2.038, 12.107], [0.229, 4.464, 7.005], [0.246, 11.159, 8.658], [10.53, 6.372, 5.481], [10.505, 3.498, 12.855], [0.309, 8.588, 5.782], [1.709, 2.379, 3.369], [6.653, 11.985, 10.895], [4.977, 1.092, 2.717], [3.562, 4.848, 1.402], [12.848, 4.981, 1.685]]}}, "structure_relaxed_by_dft": {"cubic_cell_side_angstrom": 13.57, "positions_angstrom": {"Ge": [[5.773, 4.982, 12.975], [5.63, 2.488, 9.68], [0.183, 7.649, 1.517], [5.61, 5.038, 9.428], [4.454, 0.766, 8.244], [7.748, 1.443, 2.286], [9.283, 0.588, 4.123], [12.545, 2.114, 6.01], [8.789, 0.316, 6.82], [10.837, 10.32, 6.784], [1.104, 4.244, 0.103], [12.805, 11.974, 7.029], [5.079, 6.363, 7.346], [6.967, 4.384, 4.281], [11.249, 3.322, 4.157], [3.919, 7.56, 1.138], [1.201, 4.835, 4.298], [11.566, 8.645, 2.386], [4.33, 11.944, 9.154], [11.495, 8.835, 4.853], [1.576, 1.796, 13.212], [2.338, 4.1, 8.046], [9.304, 7.719, 1.47], [5.034, 8.216, 11.464], [11.573, 11.11, 2.136], [4.666, 13.139, 12.28], [1.738, 10.52, 3.682], [0.701, 0.613, 1.931], [1.432, 7.362, 3.72], [5.619, 12.731, 4.76], [4.928, 10.232, 7.253], [1.003, 0.652, 5.832]], "Se": [[0.386, 5.436, 11.709], [4.061, 5.774, 11.121], [6.123, 7.438, 0.187], [10.194, 11.538, 10.458], [9.315, 11.656, 3.106], [2.131, 1.57, 7.949], [11.818, 8.776, 11.985], [8.712, 9.941, 13.483], [7.763, 8.377, 3.297], [8.065, 0.197, 0.189], [11.787, 12.293, 0.075], [11.219, 4.246, 9.372], [5.891, 11.007, 1.746], [10.799, 8.439, 8.36], [2.434, 12.273, 1.523], [5.757, 1.119, 6.309], [7.11, 7.412, 6.706], [11.029, 1.39, 2.642]], "Si": [[12.391, 3.808, 11.311], [11.65, 9.812, 9.912], [8.008, 11.751, 1.221], [10.702, 10.691, 12.483], [8.035, 6.59, 4.708], [4.625, 12.826, 1.104], [9.331, 3.9, 10.658]], "Te": [[9.005, 3.243, 5.688], [2.53, 12.137, 11.129], [11.396, 0.581, 7.931], [3.938, 4.564, 5.819], [13.134, 12.4, 3.832], [7.96, 4.018, 1.802], [3.168, 11.748, 5.699], [2.913, 9.143, 12.926], [13.479, 1.521, 11.254], [3.463, 8.236, 8.24], [4.005, 8.043, 3.71], [7.831, 5.929, 10.523], [8.127, 1.742, 9.999], [8.414, 11.176, 6.89], [4.439, 2.206, 12.015], [13.567, 4.544, 6.719], [0.287, 10.679, 9.114], [10.515, 6.434, 5.298], [10.44, 3.845, 12.925], [0.437, 8.665, 5.769], [1.94, 2.173, 3.838], [6.414, 11.957, 10.79], [5.109, 1.191, 2.682], [3.427, 4.946, 1.219], [12.931, 5.075, 1.983]]}}, "run_times": ["a learned potential's quench at 0.5 K/ps in LAMMPS, 4 melts to a run, 4 runs (400 atoms): 5,101 to 6,685 s each on 4 vCPUs (AMD EPYC, Intel Xeon).", "a learned potential's quench of 6 small cells in LAMMPS (79 atoms): 260 s on 4 vCPUs (AMD EPYC).", "r²SCAN-D3 relaxation, 6 runs (79 to 82 atoms): 79 to 416 s each on 16 vCPUs (AMD EPYC, Intel Xeon).", "r²SCAN-D3 single point, 6 runs (79 to 82 atoms): 10 to 34 s each on 16 vCPUs (AMD EPYC, Intel Xeon).", "HSE06 single point, 6 runs (79 to 82 atoms): 26 to 39 s each on 16 vCPUs (AMD EPYC)."]}